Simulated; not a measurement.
{"formula": "BaSr3Bi4O12", "space_group": "P1", "property": "Seebeck coefficient against doping and temperature", "of": {"carriers": "holes"}, "method": {"name": "Boltzmann equation at a constant relaxation time, on r²SCAN's bands with spin–orbit coupling", "program": "The DFT code and BoltzTraP2 26.3.1", "known_error": "In our tests on 18 doped crystals with gaps under 1 eV in r²SCAN, it missed 76 measured coefficients by 24 μV/K in the median, and nine in ten by under 100. Our checks add no k-points between the lines that a note describes, so a value can occasionally be off by several times what they show, above all where many bands cross near an edge, as in a supercell."}, "notes": ["The undoped values hang on the gap, and the coefficient above all on the assumption that electrons and holes have the same relaxation time. At 300 K they hold only for a perfect crystal, since a real one's defects can outnumber so few carriers.", "Each mass is that of one parabolic band with as many holes and the same conductivity or Seebeck coefficient. Those are of the holes alone, and count the undoped crystal's own among them.", "The values without an axis are for grains of all orientations side by side. In so low a symmetry the axes are the conductivity's principal ones, which are found anew at each doping and temperature.", "While one sign of carrier conducts, the coefficient depends on how the relaxation time changes with energy, and not on its length. The second set of values has scattering in proportion to the density of states, which in doped crystals missed measurements by more, nearly always falling short, and sometimes had the wrong sign.", "The highest power factor is sought among the dopings of 10¹⁷ to 10²¹ per cm³ that give the coefficient the carriers' own sign, and leave the Fermi level within 0.5 eV of the gap.", "Doping only moves the Fermi level in the static crystal's bands, which is crude at 10²¹ per cm³. Phonon drag and polarons are left out, and whether the crystal can be so doped or so heated isn't calculated."], "caution": "Some of these results are doubtful; see the notes after them.", "values": {"net_doping_per_cm3": [1e+18, 1e+19, 1e+20, 1e+21], "seebeck_coefficient_microvolt_per_K": {"300 K": [616, 418, 228, 82], "600 K": [349, 503, 313, 127], "900 K": [-104, 224, 342, 152]}, "seebeck_coefficient_with_scattering_by_density_of_states_microvolt_per_K": {"300 K": [568, 370, 178, 62], "600 K": [-373, 386, 272, 114], "900 K": [-304, -250, 266, 142]}, "seebeck_coefficient_by_axis_microvolt_per_K": {"best conducting": {"300 K": [592, 394, 203, 66], "600 K": [426, 478, 287, 112], "900 K": [-93, 273, 325, 140]}, "second": {"300 K": [654, 456, 261, 74], "600 K": [330, 512, 320, 119], "900 K": [-59, 202, 338, 143]}, "third": {"300 K": [733, 535, 340, 143], "600 K": [167, 583, 396, 174], "900 K": [-178, 156, 393, 187]}}, "conductivity_over_relaxation_time_1e18_per_ohm_m_s": {"300 K": [0.027, 0.27, 2.7, 26], "600 K": [0.04, 0.26, 2.6, 25], "900 K": [0.4, 0.41, 2.5, 23]}, "conductivity_over_relaxation_time_by_axis_1e18_per_ohm_m_s": {"best conducting": {"300 K": [0.056, 0.56, 5.2, 37], "600 K": [0.06, 0.43, 4.1, 34], "900 K": [0.49, 0.55, 3.6, 31]}, "second": {"300 K": [0.021, 0.21, 2.3, 27], "600 K": [0.04, 0.25, 2.5, 24], "900 K": [0.4, 0.42, 2.4, 22]}, "third": {"300 K": [0.0044, 0.045, 0.52, 13], "600 K": [0.021, 0.1, 1.1, 16], "900 K": [0.3, 0.27, 1.4, 17]}}, "undoped_seebeck_coefficient_microvolt_per_K": {"300 K": -373, "600 K": -185, "900 K": -141}, "undoped_seebeck_coefficient_with_scattering_by_density_of_states_microvolt_per_K": {"300 K": -898, "600 K": -452, "900 K": -303}, "undoped_seebeck_coefficient_by_axis_microvolt_per_K": {"best conducting": {"300 K": -175, "600 K": -152, "900 K": -138}, "second": {"300 K": -374, "600 K": -120, "900 K": -90}, "third": {"300 K": -787, "600 K": -331, "900 K": -209}}, "undoped_conductivity_over_relaxation_time_1e18_per_ohm_m_s": {"300 K": 7.4e-05, "600 K": 0.039, "900 K": 0.41}, "undoped_conductivity_over_relaxation_time_by_axis_1e18_per_ohm_m_s": {"best conducting": {"300 K": 0.0001, "600 K": 0.05, "900 K": 0.51}, "second": {"300 K": 6.9e-05, "600 K": 0.038, "900 K": 0.41}, "third": {"300 K": 4.9e-05, "600 K": 0.028, "900 K": 0.32}}, "undoped_carriers_of_each_sign_per_cm3": {"300 K": 750000000000000.0, "600 K": 4.2e+17, "900 K": 4.9e+18}, "fermi_level_below_the_valence_band_top_eV": {"300 K": [-0.12, -0.06, 0.0, 0.12], "600 K": [-0.29, -0.18, -0.06, 0.11], "900 K": [-0.37, -0.3, -0.13, 0.09]}, "conductivity_mass_in_electron_masses": {"300 K": [1.0, 1.0, 1.1, 1.1], "600 K": [1.1, 1.1, 1.1, 1.1], "900 K": [1.2, 1.2, 1.2, 1.2]}, "seebeck_mass_in_electron_masses": {"300 K": [2.6, 2.6, 2.6, 2.9], "600 K": [2.6, 2.6, 2.6, 2.4], "900 K": [2.3, 2.3, 2.3, 2.1]}, "highest_power_factor_over_relaxation_time_1e10_W_per_m_K2_s": {"300 K": 19, "600 K": 42, "900 K": 55}, "doping_at_that_power_factor_per_cm3": {"300 K": 6e+20, "600 K": 7e+20, "900 K": 7e+20}, "seebeck_coefficient_at_that_power_factor_microvolt_per_K": {"300 K": 114, "600 K": 160, "900 K": 178}, "gap_of_these_bands_eV": 0.54}, "structure": {"cell": {"a": 6.004, "b": 6.134, "c": 8.571, "alpha": 89.85, "beta": 89.69, "gamma": 89.89}, "sites": [["Ba", "1a", -0.0007, 0.0023, -0.0005], ["Sr", "1a", 0.0189, 0.0865, 0.4987], ["Sr", "1a", 0.4919, 0.5795, 0.4994], ["Sr", "1a", 0.5197, 0.4894, 0.0008], ["Bi", "1a", 0.004, 0.5364, 0.7451], ["Bi", "1a", 0.0041, 0.5384, 0.2549], ["Bi", "1a", 0.5071, 0.0342, 0.7452], ["Bi", "1a", 0.5079, 0.0353, 0.2562], ["O", "1a", 0.1049, 0.5514, 0.9818], ["O", "1a", 0.1949, 0.8154, 0.6885], ["O", "1a", 0.224, 0.841, 0.3061], ["O", "1a", 0.2801, 0.3317, 0.6903], ["O", "1a", 0.3116, 0.3153, 0.31], ["O", "1a", 0.4349, 0.0763, 0.0163], ["O", "1a", 0.6103, 0.9912, 0.4926], ["O", "1a", 0.6903, 0.7443, 0.2023], ["O", "1a", 0.7165, 0.7264, 0.7978], ["O", "1a", 0.7916, 0.235, 0.2175], ["O", "1a", 0.8018, 0.2577, 0.7923], ["O", "1a", 0.9026, 0.5005, 0.5075]], "relaxed_in": "r²SCAN", "starting_structure": "a guess, made by putting other elements into another crystal's structure, and relaxing or resizing it with learned potentials"}, "ground_state": {"method": "r²SCAN", "program": "dft", "energy_above_hull_meV_per_atom": 6, "magnetic_order": "none"}, "notes_on_the_results": {"notes": ["The undoped crystal's own electrons and holes change the coefficient by 10 μV/K or more up to 10¹⁸ per cm³ at 600 K and up to 10¹⁹ at 900 K, and the second set's often at heavier doping and lower temperature too. Those values, of which some even have their sign reversed, hang on the gap, and on giving electrons and holes the same relaxation time. r²SCAN usually makes a gap too narrow. HSE06 gives these bands a gap of 0.96 eV.", "The bands have a gap of 0.54 eV, against a gap of 0.64 eV without spin–orbit coupling.", "Within 0.3 eV of their top, the valence bands have maxima at the zone-boundary point k = (0.5, 0.5, 0) (one valley) and at the zone-boundary point k = (0.5, 0.5, 0.5) (one valley, 0.04 eV lower). Here k is in the reciprocal axes of the conventional cell. Valleys with a barrier of under 15 meV between them count as one. Where two bands cross, the interpolation can make the crossing look like a valley.", "The sums count the calculated bands' states within 1.2 eV of the band edges, with BoltzTraP2's limit on the Fermi function's argument (fd._FD_XMAX) set to 60. For the second set, our script finds the mean squared velocity at each energy in bins of 0.005 meV, on up to eight randomly shifted k-meshes.", "BoltzTraP2 interpolated the bands from 1,540 k-points that symmetry leaves distinct, and misses further points near the edges by about 1 meV. The crystal's lattice planes lie up to 8.6 Å apart, so each k-point near a band edge was put on a line of 12 across the zone, at right angles to those planes. As a check, the sums were repeated with lines of half as many, and with a Fourier series that is smoother from one line to the next, each time with other random shifts. That changes the given tables of Seebeck coefficients and conductivities by 2% or less, with a coefficient's size taken as at least 86 μV/K and at most 500.", "The remaining notes are on the crystal's structure and ground state.", "At its size, the gap in r²SCAN is typically 20 to 40% too narrow, by our tests, and can be under half the real one."]}, "run_times": {"this_property": ["r²SCAN+SOC single point with band energies, 5 runs (20 atoms, 64 k-points): from 85 s to 1.9 min (both of those: bands at 133 k-points) on 16 vCPUs, summing to 8.7 min.", "r²SCAN+SOC single point with band energies, 5 runs (20 atoms, 64 k-points, bands at 193 k-points): 3.8 to 4.8 min each on 16 vCPUs (Intel Xeon), summing to 22 min.", "BoltzTraP2, band interpolation and Boltzmann transport, 3 runs (20 atoms, 8 bands): from 16 s (1,081 irreducible k-points) to 21 s (1,540 irreducible k-points) on 4 vCPUs (AMD EPYC), summing to 54 s.", "BoltzTraP2, band interpolation and search for valleys (20 atoms, 8 bands, 581 irreducible k-points): 5 s on 4 vCPUs (AMD EPYC).", "Together these used 8.4 vCPU-hours."]}}